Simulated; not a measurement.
{"property": "binding of a point defect to a dislocation", "host": "Ta", "host_structure": "bcc", "dislocation": "1/2⟨111⟩ edge dislocation", "burgers_vector": "1/2⟨111⟩, 2.84 Å long", "line": "⟨112⟩", "glide_plane": "{110}", "defect": "Re in place of Ta", "series": ["Substitutes for Ta, and its vacancy, at the 1/2⟨111⟩ edge dislocation in Ta, by defect", "Re in place of Ta at the dislocations of Ta, by dislocation", "Substitutional Re at the 1/2⟨111⟩ edge dislocation in bcc elements, by host"], "definition": "The defect's energy in the perfect crystal less that at its best place found at the core, each over the same cell without it, so that a positive value means attraction. The defect is defined by the atoms added and removed, and may take any shape.", "cell": "A periodic cell of 414 atoms, 8.0 Å long along the line, has two straight dislocations of opposite sign. Each lies 20 Å from the nearest other, and the cell was strained to cancel its mean normal stresses across the line, which leaves shear stresses of up to 0.3 GPa. One dislocation takes the defect.", "method": "Plane-wave PAW DFT in our DFT code, at 0 K, with no vibrations or spin–orbit coupling. Every run has a cutoff of 330 eV (the middle of its fade, and below the program's default for many elements), with our DFT code's larger frozen core for Ta, and Gaussian smearing of 0.25 eV. PBEsol relaxed the structures, at its own lattice. The values in r²SCAN and RPBE are single points on those, scaled to each one's own volume. Each supercell's energy follows our DFT code's search for lower electronic states, magnetic ones included. The reference is a perfect supercell of 216 atoms with the same length along the line. Forces are under 0.02 eV/Å, with the atoms over 11 Å across the line from the defect held, on a 1×1×2 k-mesh that is shifted by a quarter step. Half-shifted meshes of 2×2×8 and 3×3×8 in the two cells, run from the same moments with no new search, change PBEsol's binding by +0.00 eV, which is added to each method's value. They also decide between places within 0.08 eV.", "search": "At the core the learned potential PET-MAD made 47 relaxations, from unlike sites and from random leaps. DFT relaxed 6 structures: the lowest of those and some sites picked for their strain or bonding. The perfect crystal was searched likewise, with 1 in DFT.", "known_errors": "This kind of calculation narrowly missed its check against measurements. r²SCAN gave 9 of 13 bindings within a factor of 1.5 (median error 18%), while H in Al, N in Fe, O in Ta and Ag in Al were 36 to 70% too weak. Differences between like cases had 13 of 16 signs right, but a median error of 53%, where 50% was allowed. That covers only the hosts Al, Fe, Ni, Cu, Ag, Ta and W. In a test with embedded-atom potentials, this cell bound a vacancy 8% more strongly in W and 2% more strongly in Fe than a cell over twice as wide. In 5 DFT repeats, a line at least half as long again changed the binding by 0.015 eV (3%) on average. In 11 random cases, a search twice as wide and from another seed changed none by over 0.03 eV (3%). On nine bindings in Al, Cu, Mo and W, eight of them in smaller cells, r²SCAN in VASP differed by 0.012 eV (2%) on average, and by at most 0.035 eV (9%). On 27 in Al, Nb and Ta it differed by 0.029 eV (4%) on average, and most for Fe, whose moments differed too: by 0.12 eV (14%) in Ta, and by 0.23 eV in Nb, where our DFT code found no binding. In 58 tests of r²SCAN, PBEsol and RPBE on small cells, these settings gave forces within 0.5% of those at 600 eV with the default cores.", "binding_energy_eV": {"PBEsol": 0.07, "r²SCAN": 0.09, "RPBE": 0.11}, "agreement": "All find attraction. They span 0.04 eV, or 44% of their mean size.", "by_place": {"about": "PBEsol's binding at each unlike place that it relaxed, on the relaxations' mesh, plus the finer meshes' change of the best place's binding. So the other rows can be 0.1 eV off.", "columns": ["x from the core's middle (Å)", "y", "the clean site's volume (% over the crystal's)", "nearest atoms", "binding (eV)"], "rows": [[0.0, -3.1, -3.8, "12 Ta at 2.65–3.25 Å", 0.07], [-2.6, -0.6, -3.0, "9 Ta at 2.54–3.17 Å", 0.03], [3.4, -0.6, -2.3, "9 Ta at 2.55–3.18 Å", 0.03], [-14.5, 0.0, -0.3, "14 Ta at 2.76–3.31 Å", 0.02, "between the dislocations"], [-1.8, -0.7, -3.3, "10 Ta at 2.53–3.16 Å", 0.01], [0.6, 1.9, 11.5, "9 Ta at 2.67–3.26 Å", -0.82]]}, "structures_in_PBEsol": {"about": "Of the main states. Atoms are given in Å from the guest, with z along the line, and at the core y normal to {110}. The crystal's nearest neighbours are 2.84 Å apart. A Löwdin charge depends on its basis, and suits only a comparison of the two places.", "clean_core": {"atoms_unlike_the_crystal's_by_common_neighbour_analysis_in_8.04_ang_of_line": {"other": 13}}, "at_the_core": {"ang_from_the_core's_middle": 3.1, "side": "the extra half-plane's (compressed)", "clean_site's_Voronoi_volume_percent_over_the_crystal's": -3.8, "nearest_atoms": "12 Ta at 2.65–3.25 Å", "ang_off_its_site": 0.0, "host_atoms_that_moved_over_0.3_bonds": 0, "Lowdin_charge_e": 0.19, "moment_added_to_the_cell_muB": 0.0, "atoms": ["Re 0.00 0.00 0.00", "Ta -2.65 0.09 -0.02", "Ta 2.65 0.09 0.03", "Ta 0.90 -2.27 -1.31", "Ta -0.91 -2.27 1.31", "Ta -0.83 2.35 1.22", "Ta 0.85 2.36 -1.23", "Ta -0.88 0.01 -2.65", "Ta 0.88 0.01 2.66", "Ta -1.80 0.04 2.67", "Ta 1.80 0.04 -2.67", "Ta -1.85 -2.30 -1.36", "Ta 1.84 -2.30 1.36", "Ta -1.71 2.43 -1.50", "Ta 1.73 2.43 1.50"]}, "in_the_perfect_crystal": {"nearest_atoms": "14 Ta at 2.78–3.31 Å", "ang_off_its_site": 0.0, "host_atoms_that_moved_over_0.3_bonds": 0, "Lowdin_charge_e": 0.18, "moment_added_to_the_cell_muB": 0.0, "atoms": ["Re 0.00 0.00 0.00", "Ta 0.93 -2.27 -1.31", "Ta -2.78 0.00 0.00", "Ta -0.93 2.27 1.31", "Ta 2.78 0.00 0.00", "Ta -0.93 -2.27 1.32", "Ta 0.93 2.27 -1.31", "Ta -0.93 0.00 -2.63", "Ta 0.93 0.00 2.63", "Ta -1.90 -2.33 -1.35", "Ta 1.90 2.33 1.35", "Ta -1.90 2.33 -1.35", "Ta 1.90 -2.33 1.35", "Ta -1.90 0.00 2.71", "Ta 1.90 0.00 -2.71"]}}, "run_times": ["PBEsol relaxation of the host alone in the dipole's cell, with a search for lower electronic states, in our DFT code (414 atoms): 88 s on one H200.", "a search of a defect's sites and shapes, with the learned potential PET-MAD, 2 runs (216 to 414 atoms): 71 to 138 s each on 16 vCPUs (AMD EPYC, Intel Xeon).", "PBEsol relaxation of the defect in the dipole's cell, with a search for lower electronic states, in our DFT code, 6 runs (414 atoms): 84 to 88 s each on one H100.", "PBEsol single point of the host alone in the dipole's cell, on a finer mesh, in our DFT code (414 atoms): 34 s on one H100.", "PBEsol single point of the defect in the dipole's cell, on a finer mesh, in our DFT code, 3 runs (414 atoms): 31 s each on one H100.", "r²SCAN single point of the defect in the dipole's cell, with a search for lower electronic states, in our DFT code (414 atoms): 121 s on one H100.", "r²SCAN single point of the host alone in the dipole's cell, with a search for lower electronic states, in our DFT code (414 atoms): 118 s on one H100.", "RPBE single point of the defect in the dipole's cell, with a search for lower electronic states, in our DFT code (414 atoms): 68 s on one H100.", "RPBE single point of the host alone in the dipole's cell, with a search for lower electronic states, in our DFT code (414 atoms): 64 s on one H200.", "PBEsol relaxation of the host alone in the perfect supercell, with a search for lower electronic states, in our DFT code (216 atoms): 687 s on 16 vCPUs (AMD EPYC).", "PBEsol relaxation of the defect in the perfect supercell, with a search for lower electronic states, in our DFT code (216 atoms): 29 s on one H100.", "PBEsol single point of the host alone in the perfect supercell, on a finer mesh, in our DFT code (216 atoms): 20 s on one H200.", "PBEsol single point of the defect in the perfect supercell, on a finer mesh, in our DFT code (216 atoms): 20 s on one H100.", "r²SCAN single point of the defect in the perfect supercell, with a search for lower electronic states, in our DFT code (216 atoms): 41 s on one H100.", "r²SCAN single point of the host alone in the perfect supercell, with a search for lower electronic states, in our DFT code (216 atoms): 1,145 s on 16 vCPUs (AMD EPYC).", "RPBE single point of the defect in the perfect supercell, with a search for lower electronic states, in our DFT code (216 atoms): 25 s on one H100.", "RPBE single point of the host alone in the perfect supercell, with a search for lower electronic states, in our DFT code (216 atoms): 814 s on 16 vCPUs (AMD EPYC)."]}